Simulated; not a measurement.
{"formula": "KAsP2S6", "space_group": "P2_1", "property": "effective masses", "method": {"name": "r²SCAN+rVV10 without spin–orbit coupling or phonons, as the bare bands' conductivity masses, averaged over each edge's carriers at 300 K", "program": "The DFT code and BoltzTraP2 26.3.1", "known_error": "In our tests against HSE06 with spin–orbit coupling, r²SCAN's mean masses were 8% off for the electrons of 12 semiconductors and 13% off for the holes of nine, which were mostly too light."}, "notes": ["A carrier's mass is the harmonic mean over directions.", "The distance to the next band is the least at one k-point, among the states within 0.1 eV of the edge.", "Coordinates of k are in the reciprocal axes of the conventional cell.", "The remaining notes are on the crystal's structure and ground state.", "The gap in r²SCAN+rVV10 is typically 20 to 30% too narrow, by our tests."], "structure": {"cell": {"a": 6.462, "b": 7.776, "c": 9.672, "beta": 92.86}, "sites": [["K", "2a", 0.1819, 0, 0.0127], ["As", "2a", 0.3536, 0.3284, 0.4839], ["P", "2a", 0.1849, 0.705, 0.3288], ["P", "2a", 0.2993, 0.494, 0.1953], ["S", "2a", 0.0816, 0.2898, 0.7536], ["S", "2a", 0.0945, 0.3068, 0.2226], ["S", "2a", 0.1702, 0.5827, 0.521], ["S", "2a", 0.3418, 0.5872, 0.0101], ["S", "2a", 0.396, 0.9067, 0.3382], ["S", "2a", 0.4344, 0.9336, 0.6834]], "relaxed_in": "r²SCAN+rVV10", "starting_structure": "a guess, made by putting other elements into another crystal's structure, and relaxing or resizing it with learned potentials"}, "values": {"electron_mass_mₑ": 2.5, "electron_masses_by_direction_mₑ": {"along b": 1.0, "normal to the bc plane": 4.4, "along c": 35}, "electron_density_of_states_mass_mₑ": 2.9, "effective_density_of_conduction_states_at_300_K_per_cm3": 1.2e+20, "conduction_bottom_at": "zone-boundary point k = (0.5, 0, 0)", "distance_to_the_next_conduction_band_eV": 0.19, "hole_mass_mₑ": 2.9, "hole_masses_by_direction_mₑ": {"along a": 1.8, "along b": 2.7, "normal to the ab plane": 8.4}, "hole_density_of_states_mass_mₑ": 4.6, "effective_density_of_valence_states_at_300_K_per_cm3": 2.5e+20, "valence_top_at": "zone-boundary point k = (0.5, 0, 0)", "distance_to_the_next_valence_band_eV": 0.0}, "ground_state": {"method": "r²SCAN+rVV10", "program": "dft", "energy_above_hull_meV_per_atom": 0, "magnetic_order": "none"}, "run_times": {"this_property": ["r²SCAN+rVV10 single point with band energies, 6 runs (20 atoms, 24 k-points): from 8 s (bands at 40 k-points) to 60 s (bands at 320 k-points) on 16 vCPUs, summing to 3.1 min.", "BoltzTraP2, band interpolation and Boltzmann transport (20 atoms, 9 bands, 572 irreducible k-points): 13 s on 4 vCPUs (AMD EPYC).", "Together these used 51 vCPU-minutes."]}}